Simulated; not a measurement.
{"material": "P6/mmm NbAu₂(11-20) on P4/nmm BaHfN₂(001)", "family": "metals on semiconductors and insulators", "design": {"substrate": "BaHfN2", "film": "NbAu2", "fit": 1}, "method": "One abrupt interface between two stoichiometric slabs in vacuum, at 0 K, with the film strained to the substrate. Indices are on the axes of each space group's standard setting. Each crystal was relaxed beforehand in r²SCAN+rVV10 in VASP. The learned potential PET-MAD ranked its faces and endings, and with D3 chose the arrangement, and but for magnetic metals and some other magnets set the film's thinning and inner displacements and each slab's far face, which DFT holds as they are. r²SCAN+rVV10 in our DFT code (PAW, 480 eV, dipole correction) relaxed up to 6 Å on each side of the interface, and the same atoms of each slab alone, for up to three pairs of endings. The values are those of the pair with the highest work of separation less the cost of its two cuts, which is the potential's less what the bare slabs gain in DFT. Band edges are those of the unstrained bulk crystals in HSE06, plus any spin–orbit shift from r²SCAN in VASP, lined up by the atoms' potentials in each slab's middle, and followed to the interface along any field there.", "check_against_measurements": {"summary": "The barriers were compared with published measurements on 249 pairs, whatever face was measured and with a pair's two barriers related by its measured gap, and were 0.45 eV off for electrons and 0.53 for holes (root mean square), with the largest misses on wide gaps. Their differences between two substrates under one metal beat predicting none, though for electrons only narrowly without the gaps of over 5 eV, but those between two metals on one substrate didn't: they were 0.44 eV off against 0.38, though 70% of those measured at 0.2 eV or more had the right sign. The works were compared with those of 62 pairs, mostly from liquid drops on ceramics or glass and then raised by 28% (the median by which the solid metals' calculated surface energies exceed their liquids' measured surface tensions), and were 0.76 J/m² too high on average, most of all on nitrides, SiC and diamond, and their differences were worse than predicting none (1.04 against 0.54 J/m²). The dipole is unchecked. Where two metals' barriers were calculated to differ by 0.65 eV or more, the measured difference was typically a third of that, so a ranking of metals is the calculation's, and may not hold in real contacts. The 25 electron barriers that were calculated at 0.6 eV or less, with 1.5 eV or more for holes, were 0.5 eV too low on average. About a fifth of the library was added after this comparison: most of its magnets, ordered alloys and semimetals, every crystal of over 24 atoms, and those with Pr, Nd or a noble gas. Eleven electron barriers with those metals, seven of them Cr's, were then 0.77 eV off, or 0.43 without Cr on BN, which was 2.2 eV too low. Three more were stopped unfinished.", "properties": {"electron barrier": {"bar": "missed, with an error in a change of substrate of 0.63 eV, against a bar of 0.40 and 1.31 for predicting no change", "least_change_taken_as_resolved": "0.65 eV"}, "hole barrier": {"bar": "missed, with an error in a change of substrate of 0.80 eV, against a bar of 0.40 and 1.71 for predicting no change", "least_change_taken_as_resolved": "0.8 eV"}}, "failed": {"a barrier's change between two metals on one substrate": "an error of 0.44 eV, against a bar of 0.40 and 0.38 for predicting no change", "work of separation": "an error in a change of 1.04 J/m², against a bar of 0.45 and 0.54 for predicting no change"}}, "known_limit": "Against measurements of liquid metals on crystals with a gap, this method's works of separation did worse than predicting no change. They are those of ideal, clean faces, and can be many times the measured ones, above all on diamond, SiC and nitrides.", "warnings": ["Nothing tests how far the two crystals would react in time, or whether this interface could be grown. Other faces, endings or oxygen contents can give very different values."], "caution": "Some of these results are doubtful; see the notes after them.", "substrate": {"formula": "BaHfN2", "space_group": "P4/nmm", "lattice_lengths_A": [4.123, 4.123, 8.356], "face": "(001)", "cells_in_the_ending": 1, "outer_planes_before_relaxing": "BaN, Hf at 2.2 Å, N₂ at 2.9 Å", "on_the_relaxed_bare_face": "each element's outermost atom lies at a depth of 0.0 Å for Ba, 0.3 Å for N and 2.2 Å for Hf", "hse06_gap_eV": 2.14, "r2scan_rvv10_gap_without_spin_orbit_coupling_eV": 1.6, "spin_orbit_coupling_included": true, "bare_ionisation_energy_eV": 2.55, "bare_electron_affinity_eV": 0.41}, "film": {"formula": "NbAu2", "space_group": "P6/mmm", "lattice_lengths_A": [4.65, 4.65, 2.733], "face": "(11-20)", "cells_in_the_ending": 1, "outer_planes_before_relaxing": "NbAu₂, NbAu₂ at 2.3 Å", "on_the_relaxed_bare_face": "each element's outermost atom lies at a depth of 0.0 Å for Au and 0.3 Å for Nb", "note": "The lattice lengths are the unstrained crystal's, and the bare levels the strained film's.", "bare_work_function_eV": 5.06}, "fit": "3 cells of NbAu₂(11-20) on 4 of BaHfN₂(001), with [0001] along [100], in 68.0 Å² and 141 atoms; the film is strained by +2.4% and +0.5% in the plane and −1.2% along its normal", "values": {"electron_barrier_eV": 0.46, "hole_barrier_eV": 1.68, "work_of_separation_J_per_m2": 1.65, "shortest_distance_across_A": 1.96, "interface_dipole_eV": 4.19}, "standard_errors": {}, "definitions": {"electron_barrier_eV": "The substrate's conduction edge less the Fermi level.", "hole_barrier_eV": "The Fermi level less the substrate's valence edge.", "work_of_separation_J_per_m2": "The energy to part the interface into two relaxed slabs, with the film still strained.", "shortest_distance_across_A": "The shortest distance between an atom of the substrate and one of the film.", "interface_dipole_eV": "How far joining raises the film's levels against the substrate's, from where a common vacuum level puts them."}, "search": ["the learned potential PET-MAD, with D3's dispersion, relaxed 32 placings, and has a work of separation of 1.68 J/m² for this one", "BaHfN₂ ends, before relaxing and in one cell of its face, in BaN, Hf at 2.2 Å, N₂ at 2.9 Å", "NbAu₂ ends, before relaxing and in one cell of its face, in NbAu₂, NbAu₂ at 2.3 Å"], "other_endings": [], "bonding": "shortest distance across 1.96 Å (Nb–N, the film's atom first); contacts within 1.17 times their covalent radii and 0.7 Å of both atoms' shortest: Nb–N 2.9 per nm² at 1.96 Å, Au–Ba 8.8 per nm² at 3.04–3.23 Å, Nb–Ba 2.9 per nm² at 3.82 Å", "structure": {"cell_A": [[8.246, 0.0, 0.0], [0.0, 8.246, 0.0], [0.0, 0.0, 48.0]], "symbols": "Ba N Hf N N Hf N Ba Ba N Hf N N Hf N Ba Ba N Hf N N Hf N Ba Ba N Hf N N Hf N Ba Ba N Hf N N Hf N Ba Ba N Hf N N Hf N Ba Ba N Hf N N Hf N Ba Ba N Hf N N Hf N Ba Ba N Hf N N Hf N Ba Ba N Hf N N Hf N Ba Ba N Hf N N Hf N Ba Ba N Hf N N Hf N Ba Nb Au Au Nb Au Au Nb Au Au Nb Au Au Nb Au Au Nb Au Au Nb Au Au Nb Au Au Nb Au Au Nb Au Au Nb Au Au Nb Au Au Nb Au Au Nb Au Au Nb Au Au", "substrate_atoms": 96, "positions_from_the_learned_potential_A": [[0.0, 2.06, 6.55], [2.05, 8.24, 6.9], [2.06, 8.24, 8.86], [0.0, 8.24, 9.58], [2.06, 2.06, 9.58], [0.0, 2.06, 10.29], [0.0, 2.06, 12.27], [2.06, 0.0, 12.49], [0.0, 2.06, 15.02], [2.06, 0.0, 15.24], [2.06, 0.0, 17.22], [0.0, 0.0, 17.93], [2.06, 2.06, 17.93], [0.0, 2.06, 18.65], [0.0, 2.06, 20.63], [2.06, 0.0, 20.84], [0.0, 2.06, 23.38], [2.06, 0.0, 23.59], [2.06, 8.2, 25.57], [0.0, 8.16, 26.29], [2.06, 2.06, 26.09], [0.03, 2.06, 26.84], [0.04, 2.07, 28.74], [2.07, 0.16, 29.24], [0.0, 6.18, 6.55], [2.05, 4.12, 6.9], [2.06, 4.12, 8.86], [0.0, 4.12, 9.58], [2.06, 6.18, 9.58], [0.0, 6.18, 10.29], [0.0, 6.18, 12.27], [2.06, 4.12, 12.49], [0.0, 6.18, 15.02], [2.06, 4.12, 15.24], [2.06, 4.12, 17.22], [0.0, 4.12, 17.93], [2.06, 6.18, 17.93], [0.0, 6.18, 18.65], [0.0, 6.18, 20.63], [2.06, 4.12, 20.84], [0.0, 6.18, 23.38], [2.06, 4.12, 23.59], [2.06, 4.17, 25.57], [0.0, 4.21, 26.29], [2.06, 6.19, 26.54], [8.22, 6.19, 27.15], [8.12, 6.19, 29.27], [2.06, 3.95, 29.25], [4.13, 2.06, 6.55], [6.18, 8.24, 6.9], [6.18, 8.24, 8.86], [4.12, 8.24, 9.58], [6.19, 2.06, 9.58], [4.12, 2.06, 10.29], [4.12, 2.06, 12.27], [6.18, 0.0, 12.49], [4.12, 2.06, 15.02], [6.18, 0.0, 15.24], [6.18, 0.0, 17.22], [4.12, 0.0, 17.93], [6.18, 2.06, 17.93], [4.12, 2.06, 18.65], [4.12, 2.06, 20.63], [6.18, 0.0, 20.84], [4.12, 2.06, 23.38], [6.18, 0.0, 23.59], [6.19, 8.21, 25.56], [4.12, 8.16, 26.29], [6.19, 2.06, 26.17], [4.1, 2.06, 26.84], [4.09, 2.06, 28.74], [6.19, 0.32, 29.16], [4.13, 6.18, 6.55], [6.18, 4.12, 6.9], [6.18, 4.12, 8.86], [4.12, 4.12, 9.58], [6.19, 6.18, 9.58], [4.12, 6.18, 10.29], [4.12, 6.18, 12.27], [6.18, 4.12, 12.49], [4.12, 6.18, 15.02], [6.18, 4.12, 15.24], [6.18, 4.12, 17.22], [4.12, 4.12, 17.93], [6.18, 6.18, 17.93], [4.12, 6.18, 18.65], [4.12, 6.18, 20.63], [6.18, 4.12, 20.84], [4.12, 6.18, 23.38], [6.18, 4.12, 23.59], [6.19, 4.16, 25.57], [4.12, 4.21, 26.29], [6.19, 6.19, 26.43], [4.15, 6.19, 27.15], [4.25, 6.19, 29.27], [6.19, 3.81, 29.17], [2.04, 6.21, 41.15], [0.67, 0.62, 41.45], [0.67, 3.56, 41.45], [2.04, 2.09, 39.15], [0.66, 4.84, 39.02], [0.67, 7.58, 39.03], [2.04, 6.21, 36.77], [0.67, 0.73, 36.77], [0.67, 3.45, 36.77], [2.06, 2.09, 34.36], [0.66, 4.85, 34.51], [0.65, 7.57, 34.51], [2.06, 6.2, 32.36], [0.67, 0.59, 32.11], [0.66, 3.57, 32.11], [7.54, 6.21, 41.15], [6.17, 0.62, 41.45], [6.17, 3.56, 41.45], [7.54, 2.09, 39.15], [6.16, 4.84, 39.02], [6.17, 7.58, 39.03], [7.54, 6.21, 36.77], [6.16, 0.73, 36.77], [6.16, 3.45, 36.77], [7.57, 2.09, 34.35], [6.16, 4.87, 34.53], [6.16, 7.55, 34.54], [7.91, 6.2, 31.21], [6.19, 0.49, 32.15], [6.18, 3.64, 32.16], [4.79, 6.21, 41.15], [3.42, 0.62, 41.45], [3.42, 3.56, 41.45], [4.79, 2.09, 39.15], [3.41, 4.84, 39.02], [3.42, 7.58, 39.03], [4.79, 6.21, 36.77], [3.42, 0.73, 36.77], [3.42, 3.45, 36.77], [4.79, 2.09, 34.35], [3.42, 4.85, 34.52], [3.41, 7.57, 34.52], [4.46, 6.19, 31.2], [3.48, 0.58, 32.11], [3.47, 3.57, 32.11]], "relaxed_positions_A": [[0.0, 2.06, 6.55], [2.05, 8.24, 6.9], [2.06, 8.24, 8.86], [0.0, 8.24, 9.58], [2.06, 2.06, 9.58], [0.0, 2.06, 10.29], [0.0, 2.06, 12.27], [2.06, 0.0, 12.49], [0.0, 2.06, 15.02], [2.06, 0.0, 15.24], [2.06, 0.0, 17.22], [0.0, 0.0, 17.93], [2.06, 2.06, 17.93], [0.0, 2.06, 18.65], [0.0, 2.06, 20.63], [2.06, 0.0, 20.84], [0.0, 2.06, 23.38], [2.06, 0.0, 23.59], [2.06, 8.21, 25.57], [-0.0, 8.17, 26.28], [2.06, 2.06, 26.12], [0.01, 2.06, 26.84], [0.0, 2.06, 28.74], [2.06, 0.2, 29.27], [0.0, 6.18, 6.55], [2.05, 4.12, 6.9], [2.06, 4.12, 8.86], [0.0, 4.12, 9.58], [2.06, 6.18, 9.58], [0.0, 6.18, 10.29], [0.0, 6.18, 12.27], [2.06, 4.12, 12.49], [0.0, 6.18, 15.02], [2.06, 4.12, 15.24], [2.06, 4.12, 17.22], [0.0, 4.12, 17.93], [2.06, 6.18, 17.93], [0.0, 6.18, 18.65], [0.0, 6.18, 20.63], [2.06, 4.12, 20.84], [0.0, 6.18, 23.38], [2.06, 4.12, 23.59], [2.06, 4.16, 25.57], [-0.0, 4.2, 26.28], [2.06, 6.19, 26.45], [8.23, 6.19, 27.13], [8.16, 6.19, 29.24], [2.06, 3.92, 29.27], [4.13, 2.06, 6.55], [6.18, 8.24, 6.9], [6.18, 8.24, 8.86], [4.12, 8.24, 9.58], [6.19, 2.06, 9.58], [4.12, 2.06, 10.29], [4.12, 2.06, 12.27], [6.18, 0.0, 12.49], [4.12, 2.06, 15.02], [6.18, 0.0, 15.24], [6.18, 0.0, 17.22], [4.12, 0.0, 17.93], [6.18, 2.06, 17.93], [4.12, 2.06, 18.65], [4.12, 2.06, 20.63], [6.18, 0.0, 20.84], [4.12, 2.06, 23.38], [6.18, 0.0, 23.59], [6.18, 8.21, 25.57], [4.12, 8.17, 26.28], [6.18, 2.06, 26.15], [4.11, 2.06, 26.84], [4.12, 2.06, 28.74], [6.18, 0.31, 29.24], [4.13, 6.18, 6.55], [6.18, 4.12, 6.9], [6.18, 4.12, 8.86], [4.12, 4.12, 9.58], [6.19, 6.18, 9.58], [4.12, 6.18, 10.29], [4.12, 6.18, 12.27], [6.18, 4.12, 12.49], [4.12, 6.18, 15.02], [6.18, 4.12, 15.24], [6.18, 4.12, 17.22], [4.12, 4.12, 17.93], [6.18, 6.18, 17.93], [4.12, 6.18, 18.65], [4.12, 6.18, 20.63], [6.18, 4.12, 20.84], [4.12, 6.18, 23.38], [6.18, 4.12, 23.59], [6.18, 4.16, 25.57], [4.12, 4.2, 26.28], [6.18, 6.18, 26.41], [4.13, 6.19, 27.13], [4.21, 6.19, 29.24], [6.18, 3.82, 29.23], [2.06, 6.2, 41.17], [0.69, 0.61, 41.47], [0.68, 3.54, 41.47], [2.05, 2.07, 39.17], [0.68, 4.83, 39.04], [0.68, 7.57, 39.04], [2.06, 6.19, 36.78], [0.68, 0.71, 36.78], [0.68, 3.43, 36.78], [2.06, 2.07, 34.43], [0.67, 4.85, 34.54], [0.67, 7.54, 34.54], [2.06, 6.19, 32.35], [0.65, 0.57, 32.15], [0.65, 3.57, 32.16], [7.56, 6.2, 41.17], [6.18, 0.61, 41.47], [6.18, 3.54, 41.47], [7.55, 2.07, 39.17], [6.18, 4.83, 39.04], [6.18, 7.57, 39.04], [7.55, 6.19, 36.78], [6.18, 0.71, 36.78], [6.18, 3.43, 36.78], [7.72, 2.07, 34.37], [6.18, 4.87, 34.54], [6.18, 7.53, 34.54], [7.99, 6.19, 31.19], [6.18, 0.65, 32.26], [6.18, 3.51, 32.26], [4.81, 6.2, 41.17], [3.43, 0.61, 41.47], [3.43, 3.54, 41.47], [4.8, 2.07, 39.17], [3.43, 4.83, 39.04], [3.43, 7.57, 39.04], [4.81, 6.19, 36.78], [3.43, 0.71, 36.78], [3.43, 3.43, 36.78], [4.64, 2.07, 34.37], [3.44, 4.85, 34.54], [3.44, 7.54, 34.54], [4.38, 6.19, 31.19], [3.47, 0.57, 32.15], [3.47, 3.57, 32.16]], "largest_force_eV_per_A": 0.04}, "notes_on_the_results": {"warnings": ["The slab of BaHfN₂ carries a field, by which its levels are put 0.32 eV lower at the interface than in its middle. The values are less sure for that.", "The crystals have begun to react or mix, and the values include that. These atoms have lost at least half of their shortest bonds to their own crystal, and are bonded to the other: 2 Nb of NbAu₂ (from Au to N)."]}, "run_times": ["structure search with the learned potential PET-MAD and D3 (141 atoms): 209 s on 16 vCPUs (AMD EPYC).", "r²SCAN+rVV10 potentials and edges of a bulk crystal in our DFT code (8 atoms): 6 s on 16 vCPUs (AMD EPYC).", "HSE06 band edges of a bulk crystal in our DFT code (8 atoms): 8 s on 16 vCPUs (Intel Xeon).", "r²SCAN+rVV10 relaxation of a slab in our DFT code, 2 runs (141 atoms): 2,430 to 3,887 s each on 16 vCPUs (AMD EPYC).", "r²SCAN+rVV10 single point of a slab in our DFT code (141 atoms): 8,405 s on 16 vCPUs (Intel Xeon).", "r²SCAN+rVV10 relaxation of a slab in our DFT code, 2 runs (45 to 96 atoms): 44 to 74 s each on 16 vCPUs (AMD EPYC).", "r²SCAN+rVV10 single point of a slab in our DFT code, 2 runs (45 to 96 atoms): 45 to 170 s each on 16 vCPUs (AMD EPYC)."]}